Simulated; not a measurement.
{"material": "I4₁/amd Sn(110) on I4/mcm SrS₂(112)", "family": "metals on semiconductors and insulators", "design": {"substrate": "SrS2", "film": "Sn", "fit": 1}, "method": "One abrupt interface between two stoichiometric slabs in vacuum, at 0 K, with the film strained to the substrate. Indices are on the axes of each space group's standard setting. Each crystal was relaxed beforehand in r²SCAN+rVV10 in VASP. The learned potential PET-MAD ranked its faces and endings, and with D3 chose the arrangement, and but for magnetic metals and some other magnets set the film's thinning and inner displacements and each slab's far face, which DFT holds as they are. r²SCAN+rVV10 in our DFT code (PAW, 480 eV, dipole correction) relaxed up to 6 Å on each side of the interface, and the same atoms of each slab alone, for up to three pairs of endings. The values are those of the pair with the highest work of separation less the cost of its two cuts, which is the potential's less what the bare slabs gain in DFT. Band edges are those of the unstrained bulk crystals in HSE06, plus any spin–orbit shift from r²SCAN in VASP, lined up by the atoms' potentials in each slab's middle, and followed to the interface along any field there.", "check_against_measurements": {"summary": "The barriers were compared with published measurements on 249 pairs, whatever face was measured and with a pair's two barriers related by its measured gap, and were 0.45 eV off for electrons and 0.53 for holes (root mean square), with the largest misses on wide gaps. Their differences between two substrates under one metal beat predicting none, though for electrons only narrowly without the gaps of over 5 eV, but those between two metals on one substrate didn't: they were 0.44 eV off against 0.38, though 70% of those measured at 0.2 eV or more had the right sign. The works were compared with those of 62 pairs, mostly from liquid drops on ceramics or glass and then raised by 28% (the median by which the solid metals' calculated surface energies exceed their liquids' measured surface tensions), and were 0.76 J/m² too high on average, most of all on nitrides, SiC and diamond, and their differences were worse than predicting none (1.04 against 0.54 J/m²). The dipole is unchecked. Where two metals' barriers were calculated to differ by 0.65 eV or more, the measured difference was typically a third of that, so a ranking of metals is the calculation's, and may not hold in real contacts. The 25 electron barriers that were calculated at 0.6 eV or less, with 1.5 eV or more for holes, were 0.5 eV too low on average. About a fifth of the library was added after this comparison: most of its magnets, ordered alloys and semimetals, every crystal of over 24 atoms, and those with Pr, Nd or a noble gas. Eleven electron barriers with those metals, seven of them Cr's, were then 0.77 eV off, or 0.43 without Cr on BN, which was 2.2 eV too low. Three more were stopped unfinished.", "properties": {"electron barrier": {"bar": "missed, with an error in a change of substrate of 0.63 eV, against a bar of 0.40 and 1.31 for predicting no change", "least_change_taken_as_resolved": "0.65 eV"}, "hole barrier": {"bar": "missed, with an error in a change of substrate of 0.80 eV, against a bar of 0.40 and 1.71 for predicting no change", "least_change_taken_as_resolved": "0.8 eV"}}, "failed": {"a barrier's change between two metals on one substrate": "an error of 0.44 eV, against a bar of 0.40 and 0.38 for predicting no change", "work of separation": "an error in a change of 1.04 J/m², against a bar of 0.45 and 0.54 for predicting no change"}}, "known_limit": "Against measurements of liquid metals on crystals with a gap, this method's works of separation did worse than predicting no change. They are those of ideal, clean faces, and can be many times the measured ones, above all on diamond, SiC and nitrides. Our DFT code often warns that a k-mesh, which is shifted off Γ, lacks the crystal's symmetry. For 107 bulk crystals with that warning, the HSE06 gaps were within 0.1 eV of VASP's. Its effect on the slabs is untested.", "warnings": ["Nothing tests how far the two crystals would react in time, or whether this interface could be grown. Other faces, endings or oxygen contents can give very different values."], "caution": "Some of these results are doubtful; see the notes after them.", "substrate": {"formula": "SrS2", "space_group": "I4/mcm", "lattice_lengths_A": [6.103, 6.103, 7.635], "face": "(112)", "cells_in_the_ending": 1, "outer_planes_before_relaxing": "S, Sr₂S₂ at 0.7 Å, S at 1.4 Å, S at 2.9 Å", "on_the_relaxed_bare_face": "each element's outermost atom lies at a depth of 0.0 Å for S and 0.8 Å for Sr", "hse06_gap_eV": 2.38, "r2scan_rvv10_gap_without_spin_orbit_coupling_eV": 1.68, "spin_orbit_coupling_included": true, "bare_ionisation_energy_eV": 4.36, "bare_electron_affinity_eV": 1.98}, "film": {"formula": "Sn", "space_group": "I4_1/amd", "lattice_lengths_A": [5.836, 5.836, 3.185], "face": "(110)", "cells_in_the_ending": 1, "outer_planes_before_relaxing": "Sn, Sn at 2.1 Å", "note": "The lattice lengths are the unstrained crystal's, and the bare levels the strained film's.", "bare_work_function_eV": 4.5}, "fit": "8 cells of Sn(110) on 2 of SrS₂(112), with [1-1-1] along [1-10], in 99.5 Å² and 132 atoms; the film is strained by −2.0% and −3.5% in the plane and +2.3% along its normal", "values": {"electron_barrier_eV": 1.28, "hole_barrier_eV": 1.1, "work_of_separation_J_per_m2": 0.6, "shortest_distance_across_A": 2.69, "interface_dipole_eV": 1.24}, "standard_errors": {}, "definitions": {"electron_barrier_eV": "The substrate's conduction edge less the Fermi level.", "hole_barrier_eV": "The Fermi level less the substrate's valence edge.", "work_of_separation_J_per_m2": "The energy to part the interface into two relaxed slabs, with the film still strained.", "shortest_distance_across_A": "The shortest distance between an atom of the substrate and one of the film.", "interface_dipole_eV": "How far joining raises the film's levels against the substrate's, from where a common vacuum level puts them."}, "search": ["the learned potential PET-MAD, with D3's dispersion, relaxed 32 placings, and has a work of separation of 0.61 J/m² for this one", "SrS₂ ends, before relaxing and in one cell of its face, in S, Sr₂S₂ at 0.7 Å, S at 1.4 Å, S at 2.9 Å", "Sn ends, before relaxing and in one cell of its face, in Sn, Sn at 2.1 Å"], "other_endings": [], "bonding": "shortest distance across 2.69 Å (Sn–S, the film's atom first); contacts within 1.17 times their covalent radii and 0.7 Å of both atoms' shortest: Sn–S 1.0 per nm² at 2.69 Å, Sn–Sr 6.0 per nm² at 3.39–3.81 Å", "structure": {"cell_A": [[0.0, 8.631, 0.0], [-11.523, 0.0, 0.0], [0.0, 0.0, 44.8]], "symbols": "S Sr Sr S S S S Sr Sr S S S S Sr Sr S S S S Sr Sr S S S S Sr Sr S S S S Sr Sr S S S S Sr Sr S S S S Sr Sr S S S S Sr Sr S S S S Sr Sr S S S S Sr Sr S S S S Sr Sr S S S S Sr Sr S S S S Sr Sr S S S Sn Sn Sn Sn Sn Sn Sn Sn Sn Sn Sn Sn Sn Sn Sn Sn Sn Sn Sn Sn Sn Sn Sn Sn Sn Sn Sn Sn Sn Sn Sn Sn Sn Sn Sn Sn Sn Sn Sn Sn Sn Sn Sn Sn Sn Sn Sn Sn", "substrate_atoms": 84, "positions_from_the_learned_potential_A": [[-1.12, 6.47, 6.65], [-4.98, 8.6, 7.47], [-4.98, 4.35, 7.47], [-2.06, 1.1, 7.37], [-2.06, 3.22, 7.37], [-2.72, 6.48, 8.01], [-4.5, 2.16, 9.55], [-2.38, 4.31, 10.23], [-2.38, 0.01, 10.23], [-5.25, 5.42, 10.25], [-5.24, 7.53, 10.25], [-0.31, 2.16, 10.96], [-1.95, 6.47, 12.41], [-5.62, -0.0, 13.1], [-5.62, 4.32, 13.1], [-2.74, 1.11, 13.1], [-2.74, 3.21, 13.1], [-3.53, 6.47, 13.8], [-5.19, 2.16, 15.27], [-3.09, 4.32, 15.96], [-3.09, 0.0, 15.96], [-0.21, 5.42, 15.96], [-0.21, 7.52, 15.96], [-1.0, 2.16, 16.66], [-2.66, 6.47, 18.13], [-0.56, -0.0, 18.82], [-0.56, 4.32, 18.82], [-3.44, 1.11, 18.82], [-3.44, 3.21, 18.82], [-4.23, 6.47, 19.52], [-0.14, 2.15, 21.01], [-3.77, 4.33, 21.64], [-3.78, 0.0, 21.66], [-0.9, 5.41, 21.73], [-0.91, 7.52, 21.74], [-1.7, 2.14, 22.44], [-3.38, 6.48, 23.85], [-1.25, 8.61, 24.61], [-1.23, 4.29, 24.57], [-4.21, 1.14, 24.59], [-4.2, 3.23, 24.5], [-5.0, 6.45, 25.19], [-6.88, 6.47, 6.65], [-10.74, 8.6, 7.47], [-10.74, 4.35, 7.47], [-7.82, 1.1, 7.37], [-7.82, 3.22, 7.37], [-8.48, 6.48, 8.01], [-10.26, 2.16, 9.55], [-8.14, 4.31, 10.23], [-8.14, 0.01, 10.23], [-11.01, 5.42, 10.25], [-11.01, 7.53, 10.25], [-6.07, 2.16, 10.96], [-7.71, 6.47, 12.41], [-11.38, -0.0, 13.1], [-11.38, 4.32, 13.1], [-8.5, 1.11, 13.1], [-8.5, 3.21, 13.1], [-9.29, 6.47, 13.8], [-10.95, 2.16, 15.27], [-8.85, 4.32, 15.96], [-8.85, 0.0, 15.96], [-5.97, 5.42, 15.96], [-5.97, 7.52, 15.96], [-6.76, 2.16, 16.66], [-8.42, 6.47, 18.13], [-6.32, -0.0, 18.82], [-6.32, 4.32, 18.82], [-9.2, 1.11, 18.82], [-9.2, 3.21, 18.82], [-9.99, 6.47, 19.52], [-5.86, 2.16, 20.99], [-9.57, 4.3, 21.64], [-9.57, 0.0, 21.65], [-6.67, 5.42, 21.67], [-6.67, 7.53, 21.68], [-7.46, 2.15, 22.38], [-9.11, 6.45, 23.83], [-7.04, 8.62, 24.46], [-7.06, 4.31, 24.43], [-9.95, 1.05, 24.5], [-9.94, 3.15, 24.52], [-10.71, 6.42, 25.21], [-6.68, 6.34, 38.15], [-6.69, 8.49, 36.1], [-5.24, 6.88, 33.93], [-8.56, 7.85, 31.77], [-6.6, 6.55, 29.68], [-7.37, 0.02, 27.82], [-9.56, 0.94, 38.15], [-9.57, 3.1, 36.1], [-8.12, 1.49, 33.93], [-0.01, 2.54, 31.86], [-9.5, 1.2, 29.79], [-10.02, 3.13, 27.52], [-6.68, 2.02, 38.15], [-6.69, 4.18, 36.1], [-5.24, 2.56, 33.93], [-8.6, 3.55, 31.8], [-6.6, 2.25, 29.72], [-7.18, 4.34, 27.82], [-9.56, 5.26, 38.15], [-9.57, 7.41, 36.1], [-8.12, 5.8, 33.93], [-11.46, 6.83, 31.81], [-9.57, 5.41, 29.67], [-10.23, 7.47, 27.62], [-0.92, 8.49, 38.15], [-0.93, 2.02, 36.1], [-11.0, 0.41, 33.93], [-2.82, 1.3, 31.78], [-0.87, 0.14, 29.62], [-1.49, 2.16, 27.56], [-0.92, 4.18, 38.15], [-0.93, 6.34, 36.1], [-11.0, 4.72, 33.93], [-2.79, 5.75, 31.8], [-0.88, 4.35, 29.53], [-1.73, 6.39, 27.64], [-3.8, 7.41, 38.15], [-3.81, 0.94, 36.1], [-2.36, 7.96, 33.93], [-5.71, 0.37, 31.88], [-3.74, 7.5, 29.55], [-4.4, 1.11, 27.65], [-3.8, 3.1, 38.15], [-3.81, 5.26, 36.1], [-2.36, 3.64, 33.93], [-5.73, 4.7, 31.88], [-3.72, 3.3, 29.9], [-4.21, 4.6, 27.03]], "relaxed_positions_A": [[-1.12, 6.47, 6.65], [-4.98, 8.6, 7.47], [-4.98, 4.35, 7.47], [-2.06, 1.1, 7.37], [-2.06, 3.22, 7.37], [-2.72, 6.48, 8.01], [-4.5, 2.16, 9.55], [-2.38, 4.31, 10.23], [-2.38, 0.01, 10.23], [-5.25, 5.42, 10.25], [-5.24, 7.53, 10.25], [-0.31, 2.16, 10.96], [-1.95, 6.47, 12.41], [-5.62, 0.0, 13.1], [-5.62, 4.32, 13.1], [-2.74, 1.11, 13.1], [-2.74, 3.21, 13.1], [-3.53, 6.47, 13.8], [-5.19, 2.16, 15.27], [-3.09, 4.32, 15.96], [-3.09, 0.0, 15.96], [-0.21, 5.42, 15.96], [-0.21, 7.52, 15.96], [-1.0, 2.16, 16.66], [-2.66, 6.47, 18.13], [-0.56, 0.0, 18.82], [-0.56, 4.32, 18.82], [-3.44, 1.11, 18.82], [-3.44, 3.21, 18.82], [-4.23, 6.47, 19.52], [-0.14, 2.15, 21.0], [-3.76, 4.32, 21.65], [-3.77, -0.0, 21.68], [-0.9, 5.41, 21.72], [-0.91, 7.52, 21.72], [-1.69, 2.14, 22.43], [-3.38, 6.46, 23.85], [-1.22, 8.6, 24.62], [-1.21, 4.29, 24.6], [-4.17, 1.1, 24.55], [-4.2, 3.19, 24.45], [-4.99, 6.41, 25.23], [-6.88, 6.47, 6.65], [-10.74, 8.6, 7.47], [-10.74, 4.35, 7.47], [-7.82, 1.1, 7.37], [-7.82, 3.22, 7.37], [-8.48, 6.48, 8.01], [-10.26, 2.16, 9.55], [-8.14, 4.31, 10.23], [-8.14, 0.01, 10.23], [-11.01, 5.42, 10.25], [-11.01, 7.53, 10.25], [-6.07, 2.16, 10.96], [-7.71, 6.47, 12.41], [-11.38, 0.0, 13.1], [-11.38, 4.32, 13.1], [-8.5, 1.11, 13.1], [-8.5, 3.21, 13.1], [-9.29, 6.47, 13.8], [-10.95, 2.16, 15.27], [-8.85, 4.32, 15.96], [-8.85, 0.0, 15.96], [-5.97, 5.42, 15.96], [-5.97, 7.52, 15.96], [-6.76, 2.16, 16.66], [-8.42, 6.47, 18.13], [-6.32, 0.0, 18.82], [-6.32, 4.32, 18.82], [-9.2, 1.11, 18.82], [-9.2, 3.21, 18.82], [-9.99, 6.47, 19.52], [-5.86, 2.15, 20.98], [-9.56, 4.3, 21.65], [-9.56, -0.0, 21.67], [-6.66, 5.41, 21.65], [-6.67, 7.52, 21.67], [-7.45, 2.14, 22.37], [-9.09, 6.45, 23.82], [-7.0, 8.6, 24.48], [-7.04, 4.31, 24.44], [-9.91, 1.07, 24.48], [-9.92, 3.17, 24.46], [-10.71, 6.42, 25.21], [-6.85, 6.34, 38.18], [-6.86, 8.5, 36.13], [-5.41, 6.89, 33.96], [-8.51, 7.86, 31.81], [-6.69, 6.59, 29.71], [-7.43, 0.11, 27.85], [-9.73, 0.95, 38.18], [-9.74, 3.11, 36.13], [-8.29, 1.49, 33.96], [-0.03, 2.6, 31.87], [-9.56, 1.23, 29.89], [-9.95, 3.06, 27.51], [-6.85, 2.03, 38.18], [-6.86, 4.18, 36.13], [-5.41, 2.57, 33.96], [-8.61, 3.61, 31.85], [-6.64, 2.29, 29.79], [-7.18, 4.35, 27.84], [-9.73, 5.26, 38.18], [-9.74, 7.42, 36.13], [-8.29, 5.81, 33.96], [-11.4, 6.83, 31.8], [-9.65, 5.35, 29.64], [-10.29, 7.48, 27.65], [-1.09, 8.5, 38.18], [-1.1, 2.03, 36.13], [-11.17, 0.41, 33.96], [-2.79, 1.28, 31.77], [-0.91, 0.16, 29.65], [-1.45, 2.14, 27.49], [-1.09, 4.18, 38.18], [-1.1, 6.34, 36.13], [-11.17, 4.73, 33.96], [-2.75, 5.77, 31.79], [-0.92, 4.29, 29.47], [-1.76, 6.46, 27.67], [-3.97, 7.42, 38.18], [-3.98, 0.95, 36.13], [-2.53, 7.97, 33.96], [-5.68, 0.4, 31.92], [-3.81, 7.56, 29.59], [-4.47, 1.2, 27.72], [-3.97, 3.11, 38.18], [-3.98, 5.26, 36.13], [-2.53, 3.65, 33.96], [-5.72, 4.73, 31.89], [-3.78, 3.36, 30.03], [-4.16, 4.38, 27.05]], "largest_force_eV_per_A": 0.078}, "notes_on_the_results": {"warnings": ["In the joined cell, through much of the slab of Sn, some distances between neighbours have changed by about 0.4 Å beyond any strain, so it may no longer have the structure that is named."]}, "run_times": ["structure search with the learned potential PET-MAD and D3 (132 atoms): 163 s on 16 vCPUs (AMD EPYC).", "r²SCAN+rVV10 potentials and edges of a bulk crystal in our DFT code (6 atoms): 5 s on 16 vCPUs (AMD EPYC).", "HSE06 band edges of a bulk crystal in our DFT code (6 atoms): 10 s on 16 vCPUs (AMD EPYC).", "r²SCAN+rVV10 relaxation of a slab in our DFT code, 3 runs (48 to 132 atoms): 81 to 673 s each on 16 vCPUs (Intel Xeon).", "r²SCAN+rVV10 single point of a slab in our DFT code (132 atoms): 224 s on 60 vCPUs (Intel Xeon).", "r²SCAN+rVV10 single point of a slab in our DFT code, 2 runs (48 to 84 atoms): 82 to 142 s each on 16 vCPUs (Intel Xeon)."]}